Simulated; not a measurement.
{"property": "how strain changes a point defect's energies", "host": "α-quartz", "formula": "SiO2", "defect": "Hf on a site of Si paired with Hf on a site of Si", "symbol": "Hf_Si–Hf_Si", "method": "Plane-wave PAW DFT, in a supercell of 144 sites with one k-point away from Γ, Gaussian smearing of 0.01 eV and no symmetry, at 0 K and without vibrations, dispersion or spin–orbit coupling. Each charge starts from its own lowest site, structure and spin, which a search of many sites, rebonded shapes and random moves had found in r²SCAN and HSE06, without strain and with an older build. HSE06 relaxed the atoms to 0.005 eV/Å without strain, and to 0.01 at each strain of the series. DD-r²SCAN and r²SCAN each moved the atoms again, without strain. Each method has its own lattice and elastic constants, and its cutoff's middle is 510 eV in HSE06, 570 eV in DD-r²SCAN and 570 eV in r²SCAN. DD-r²SCAN is a dielectric-dependent global hybrid on r²SCAN, whose 41.7% of exact exchange is the inverse of r²SCAN's optical permittivity. G₀W₀ gives only the slope of the host's gap, on r²SCAN's orbitals and lattice and among 4×4×2 k-points, and warned that its gap or screening isn't converged. Each relaxed cell was searched for lower electronic states, with an open shell's net spin held. A strained one starts from the unstrained structure and magnetic order, so another form may come lower under strain. Dipoles come from the stress less the perfect supercell's, averaged over the defect's own symmetry. Charged formation energies have Kumagai and Oba's correction, with r²SCAN's static permittivity and its slope in the strain. Their dipoles take the band edge's own slope, in place of the program's estimated offset.", "known_error": "Against measurements, and as a share of their mean size, HSE06 missed the volumes of 12 dopants in Si, Ge, GaAs and diamond by 20% on average, the pressure shifts of 16 levels in Si, Ge, GaAs and InP by 19%, and the traceless dipoles of 6 defects in Si and diamond by 26%, with every clear sign right. Most of those levels' shifts are largely the band's own. No other host was checked, and so no oxide or nitride.", "definitions": "Strain and stress are positive in tension. The conventional cell's a lies along x and its b in the plane of x and y, and tensors are listed as xx, yy, zz, yz, xz and xy. The elastic dipole is minus the formation energy's slope in the strain, with the atoms' chemical potentials fixed. The relaxation volume is that energy's slope in the pressure, where 1 Å³ is 6.24 meV/GPa. It's the crystal's change of volume at a fixed number of sites. An atom's listed neighbours are only its nearest, and may leave out bonds that are over about a tenth longer. A charged defect's values depend on where its electrons go, and have the Fermi level tied to the valence band's top unless they name the conduction band. Where a strain splits either edge, dipoles and slopes take its mean, while the series takes the highest valence state and the lowest conduction one. Under biaxial strain the crystal is a film on the named plane with a free face, and under uniaxial stress a bar along the named direction with free sides, both by linear elasticity. Slopes are for the printed orientation under each equivalent plane or direction. The series takes at each sign the one that lowers the energy most, as if the defect could turn. Each charge is oriented and turned by itself, so the difference of two charges' printed slopes needn't be a level's. The values hold only for the printed form and its copies under the host's symmetry. Any form on an unlike site or along an unlike bond wasn't strained, though it can lie close in energy and have slopes of the other sign.", "notes": ["In this host relaxation volumes, and the slopes that follow from them, can depend on the supercell's size. In r²SCAN a larger supercell changed 5 of 14 tested states' relaxation volumes in this host by 12 to 26%.", "A charged state's volume from the pressure series' energies is rough in this host. A level that involves a strongly relaxed state can depend on the cell. ", "At the charge 0: In the search this pair lay above its separated parts at every Fermi level, so it isn't bound, and would last only while they can't move.", "All the methods share a supercell and k-point that needn't have the host's symmetry. Where an unpaired electron has nearly equal orbitals to choose from, that can pick one or turn the dipole.", "In HSE06 even the far atoms around the charge +1 moved by a mean 0.10 Å, so its dipole probably depends on the supercell.", "At a biaxial strain of +2% in HSE06, the charge -1 may have changed its form, as an atom moved 0.62 Å."], "host_crystal": {"space_group": "P3_221", "a_b_c_Å": {"HSE06": [4.982, 4.982, 5.467], "DD-r²SCAN": [4.904, 4.904, 5.392], "r²SCAN": [4.919, 4.919, 5.416]}, "volume_per_atom_Å3": {"HSE06": 13.06, "DD-r²SCAN": 12.48, "r²SCAN": 12.61}, "bulk_modulus_GPa": {"HSE06": 32, "DD-r²SCAN": 36, "r²SCAN": 38}, "elastic_constants_in_HSE06_GPa": {"C11": 87, "C12": -3, "C13": 7, "C14": 20, "C24": -20, "C33": 94, "C44": 55, "C56": 20, "C66": 45}, "band_gap_eV": {"HSE06": 7.7, "DD-r²SCAN": 10.63, "r²SCAN": 6.61}, "gap_under_pressure_meV_per_GPa": {"HSE06": 105.0, "DD-r²SCAN": 129.0, "r²SCAN": 93.1, "G₀W₀": 77.2}, "dipole_to_add_per_unit_charge_for_the_conduction_band_in_HSE06_eV": [3.5, 3.5, 3.0, 0.0, 0.0, 0.0]}, "states": [{"charge": 1, "net_spin_μB": 1, "structure_in_HSE06": {"point_group_within_0.04_Å": "1", "in_words": "One Hf lies between the sites, with 3 O at 1.90 to 1.94 Å, 1 O at 2.16 Å and 1 O at 2.36 Å. One Hf has 3 O at 1.90 to 1.91 Å and 1 O at 2.09 Å, and lies 0.39 Å from a site of Si, which in the perfect crystal has 4 neighbours at a mean 1.61 Å. One O lies between the sites, with 2 Hf at 2.09 to 2.16 Å and 1 O at 2.53 Å. A site of Si, which in the perfect crystal has 4 neighbours at a mean 1.61 Å, is empty, with 2 O at 1.89 to 1.96 Å and 1 O at 2.19 Å from its middle. A site of O, which in the perfect crystal has 2 neighbours at a mean 1.61 Å, is empty, with 1 Hf at 1.23 Å from its middle. The host's other largest moves are O by 0.59 Å, O by 0.54 Å, O by 0.46 Å and O by 0.45 Å. The largest moments, in μB, are 0.83 on O.", "nearest_atoms_Å": ["Hf -1.64 0.21 -1.06", "O 0.23 0.52 -0.18", "Hf 1.31 -0.69 1.24", "O 2.47 -0.65 -0.27", "O -3.01 -0.29 0.16", "O -2.30 1.75 -1.98", "O -0.29 -1.79 1.15", "O -1.67 -1.15 -2.39", "O 0.92 0.92 2.21", "O 2.99 -0.93 2.88", "O 3.47 -0.93 -2.60"]}, "Bader_charges_and_volumes_in_HSE06": "Hf +2.75 e and 11.6 Å³; Hf +2.74 e and 12.6 Å³; O -0.76 e and 16.7 Å³; the perfect host's O -1.68 e and 18.2 Å³; the perfect host's Si +3.35 e and 2.7 Å³", "elastic_dipole_eV": {"HSE06": [7.1, 1.2, 2.6, 2.2, -7.3, 0.2], "DD-r²SCAN": [10.0, 0.4, 2.5, 3.9, -6.6, 0.0], "r²SCAN": [7.9, 2.0, 3.2, 1.9, -7.3, 0.5]}, "relaxation_volume_Å3": {"HSE06": 18.6, "DD-r²SCAN": 19.7, "r²SCAN": 18.7}, "relaxation_volume_with_the_Fermi_level_at_the_conduction_band_Å3": {"HSE06": 35.4, "DD-r²SCAN": 40.4, "r²SCAN": 33.6}, "slopes_of_the_formation_energy": {"meV_per_%_of_biaxial_strain": {"(0 0 1)": {"HSE06": -79, "DD-r²SCAN": -100, "r²SCAN": -92}}, "meV_per_%_of_strain_under_uniaxial_stress": {"[1 0 0]": {"HSE06": -60, "DD-r²SCAN": -81, "r²SCAN": -66}, "[1 1 0]": {"HSE06": -52, "DD-r²SCAN": -47, "r²SCAN": -51}, "[0 1 0]": {"HSE06": -1, "DD-r²SCAN": 0, "r²SCAN": 3}}}}, {"charge": 0, "net_spin_μB": 0, "structure_in_HSE06": {"point_group_within_0.1_Å": "1", "in_words": "One Hf has 4 O at 1.90 to 1.93 Å, and lies 0.41 Å from a site of Si, which in the perfect crystal has 4 neighbours at a mean 1.61 Å. One Hf has 4 O at 1.91 to 1.93 Å, and lies 0.24 Å from a site of Si, which in the perfect crystal has 4 neighbours at a mean 1.61 Å. The host's other largest moves are O by 0.63 Å, O by 0.55 Å, O by 0.48 Å and O by 0.47 Å.", "nearest_atoms_Å": ["Hf -1.37 0.33 -1.04", "Hf 1.37 -0.26 1.04", "O 0.39 0.59 -0.35", "O -1.89 2.02 -1.78", "O 3.06 -0.51 0.17", "O -1.32 -1.07 -2.36", "O 1.34 1.06 2.43", "O -2.56 -0.25 0.36", "O 0.26 -1.79 1.46"]}, "Bader_charges_and_volumes_in_HSE06": "Hf +2.71 e and 12.3 Å³; Hf +2.71 e and 12.2 Å³", "elastic_dipole_eV": {"HSE06": [12.7, 5.4, 7.5, 0.1, -3.7, -0.8], "DD-r²SCAN": [13.6, 6.0, 8.2, 0.3, -4.7, -0.5], "r²SCAN": [13.2, 6.3, 8.7, 0.2, -4.2, -0.4]}, "relaxation_volume_Å3": {"HSE06": 43.1, "DD-r²SCAN": 41.7, "r²SCAN": 39.8}, "slopes_of_the_formation_energy": {"meV_per_%_of_biaxial_strain": {"(0 0 1)": {"HSE06": -169, "DD-r²SCAN": -184, "r²SCAN": -175}}, "meV_per_%_of_strain_under_uniaxial_stress": {"[1 0 0]": {"HSE06": -119, "DD-r²SCAN": -120, "r²SCAN": -113}, "[1 1 0]": {"HSE06": -67, "DD-r²SCAN": -69, "r²SCAN": -62}, "[0 1 0]": {"HSE06": -58, "DD-r²SCAN": -46, "r²SCAN": -44}}}}, {"charge": -1, "net_spin_μB": 1, "structure_in_HSE06": {"point_group_within_0.04_Å": "1", "in_words": "One Hf has 4 O at 1.93 to 1.97 Å, and lies 0.27 Å from a site of Si, which in the perfect crystal has 4 neighbours at a mean 1.61 Å. One Hf has 4 O at 1.95 to 1.99 Å, and lies 0.22 Å from a site of Si, which in the perfect crystal has 4 neighbours at a mean 1.61 Å. One O lies between the sites, with 2 Hf at 1.93 to 1.97 Å. A site of O, which in the perfect crystal has 2 neighbours at a mean 1.61 Å, is empty, with 1 Hf at 1.38 Å and 1 Hf at 1.77 Å from its middle. The host's other largest moves are O by 0.56 Å, O by 0.54 Å, O by 0.49 Å and O by 0.46 Å. The largest moments, in μB, are 0.41 on Hf and 0.30 on Hf.", "nearest_atoms_Å": ["Hf 0.72 -1.19 -0.67", "O -0.75 0.03 -0.31", "Hf -0.05 1.19 1.11", "O -0.60 2.86 0.26", "O 1.89 -0.55 -2.08", "O 1.89 -2.06 0.63", "O -1.16 0.57 2.60", "O -0.29 -2.75 -1.32", "O 1.67 1.65 2.00", "O -0.91 3.79 -2.16"]}, "Bader_charges_and_volumes_in_HSE06": "Hf +2.50 e and 13.7 Å³; Hf +2.35 e and 15.2 Å³; O -1.34 e and 17.3 Å³", "elastic_dipole_eV": {"HSE06": [6.5, 13.6, 10.0, -2.6, 3.4, -1.9], "DD-r²SCAN": [7.2, 15.1, 11.4, -2.4, 3.7, -2.6], "r²SCAN": [7.5, 14.3, 11.3, -2.6, 3.4, -2.3]}, "relaxation_volume_Å3": {"HSE06": 50.2, "DD-r²SCAN": 49.8, "r²SCAN": 46.3}, "relaxation_volume_with_the_Fermi_level_at_the_conduction_band_Å3": {"HSE06": 33.4, "DD-r²SCAN": 29.1, "r²SCAN": 31.4}, "slopes_of_the_formation_energy": {"meV_per_%_of_biaxial_strain": {"(0 0 1)": {"HSE06": -186, "DD-r²SCAN": -204, "r²SCAN": -192}}, "meV_per_%_of_strain_under_uniaxial_stress": {"[1 0 0]": {"HSE06": -62, "DD-r²SCAN": -52, "r²SCAN": -50}, "[1 1 0]": {"HSE06": -75, "DD-r²SCAN": -66, "r²SCAN": -62}, "[0 1 0]": {"HSE06": -130, "DD-r²SCAN": -143, "r²SCAN": -129}}}}], "levels": [{"transition": "(+1/0)", "notes": ["In r²SCAN it lies outside the gap."], "above_the_valence_band_eV": {"HSE06": 0.45, "DD-r²SCAN": 2.45, "r²SCAN": -0.15}, "growth_of_its_distance_from_the_valence_band_meV_per_GPa": {"HSE06": 153, "DD-r²SCAN": 137, "r²SCAN": 132}, "growth_of_its_distance_from_the_conduction_band_meV_per_GPa": {"HSE06": -48, "DD-r²SCAN": -8, "r²SCAN": -39}}, {"transition": "(0/-1)", "above_the_valence_band_eV": {"HSE06": 7.07, "DD-r²SCAN": 8.85, "r²SCAN": 6.18}, "growth_of_its_distance_from_the_valence_band_meV_per_GPa": {"HSE06": 45, "DD-r²SCAN": 50, "r²SCAN": 41}, "growth_of_its_distance_from_the_conduction_band_meV_per_GPa": {"HSE06": 61, "DD-r²SCAN": 79, "r²SCAN": 52}}], "agreement_of_the_methods": "Each of the defect's volumes and slopes has 3 methods. Of the 20 that aren't close to zero, they agree on every sign, and their range is a median 13% of the largest size. They agree on the order of the charges' volumes.", "series_in_HSE06": {"hydrostatic_pressure": {"volume_change_%": [-1.5, 0.0, 1.5], "pressure_GPa": [0.52, 0.0, -0.45], "band_gap_eV": [7.754, 7.702, 7.649], "charge_+1": {"change_in_formation_energy_meV": [60, 0, -48], "the_same_at_the_conduction_band_meV": [111, 0, -101], "mean_distance_from_Hf_to_its_3_nearest_O_Å": [1.925, 1.924, 1.923], "mean_distance_from_Hf_to_its_4_nearest_O_Å": [1.951, 1.951, 1.951]}, "charge_0": {"change_in_formation_energy_meV": [132, 0, -125], "mean_distance_from_Hf_to_its_4_nearest_O_Å": [1.921, 1.921, 1.921]}, "charge_-1": {"change_in_formation_energy_meV": [154, 0, -148], "mean_distance_from_Hf_to_its_4_nearest_O_Å": [1.958, 1.959, 1.96]}, "(+1/0)_above_the_valence_band_eV": [0.524, 0.451, 0.374], "(0/-1)_above_the_valence_band_eV": [7.087, 7.065, 7.042]}, "biaxial_strain_on_(0 0 1)": {"strain_%": [-2.0, -1.0, 0.0, 1.0, 2.0], "stress_GPa": [-1.82, -0.88, 0.0, 0.78, 1.53], "volume_change_per_unit_strain": 1.85, "band_gap_eV": [7.834, 7.768, 7.702, 7.633, 7.55], "rise_of_the_valence_top_beyond_its_mean_slope_meV": [-1, -1, 0, 4, 21], "charge_+1": {"change_in_formation_energy_meV": [167, 81, 0, -70, -112], "the_same_at_the_conduction_band_meV": [298, 147, 0, -139, -264], "mean_distance_from_Hf_to_its_3_nearest_O_Å": [1.923, 1.924, 1.924, 1.925, 1.927], "mean_distance_from_Hf_to_its_4_nearest_O_Å": [1.95, 1.951, 1.951, 1.952, 1.955]}, "charge_0": {"change_in_formation_energy_meV": [350, 173, 0, -165, -319], "mean_distance_from_Hf_to_its_4_nearest_O_Å": [1.92, 1.92, 1.921, 1.921, 1.921]}, "charge_-1": {"change_in_formation_energy_meV": [380, 188, 0, -191, -418], "mean_distance_from_Hf_to_its_4_nearest_O_Å": [1.958, 1.958, 1.959, 1.96, 1.96]}, "(+1/0)_above_the_valence_band_eV": [0.634, 0.542, 0.451, 0.356, 0.244], "(0/-1)_above_the_valence_band_eV": [7.096, 7.081, 7.065, 7.04, 6.967]}, "uniaxial_stress_along_[1 0 0]_unless_another_is_named": {"strain_%": [-1.0, 0.0, 1.0], "stress_GPa": [-0.8, 0.0, 0.8], "volume_change_per_unit_strain": 0.89, "band_gap_eV": [7.733, 7.702, 7.657], "rise_of_the_valence_top_beyond_its_mean_slope_meV": [0, 0, 13], "charge_+1": {"direction": ["[0 1 0]", null, "[1 0 0]"], "change_in_formation_energy_meV": [-2, 0, -47], "the_same_at_the_conduction_band_meV": [29, 0, -92], "mean_distance_from_Hf_to_its_3_nearest_O_Å": [1.924, 1.924, 1.925], "mean_distance_from_Hf_to_its_4_nearest_O_Å": [1.95, 1.951, 1.952]}, "charge_0": {"direction": ["[0 1 0]", null, "[1 0 0]"], "change_in_formation_energy_meV": [55, 0, -122], "mean_distance_from_Hf_to_its_4_nearest_O_Å": [1.921, 1.921, 1.921]}, "charge_-1": {"direction": ["[1 0 0]", null, "[0 1 0]"], "change_in_formation_energy_meV": [60, 0, -144], "mean_distance_from_Hf_to_its_4_nearest_O_Å": [1.958, 1.959, 1.96]}, "(+1/0)_above_the_valence_band_eV": [0.507, 0.451, 0.376], "(0/-1)_above_the_valence_band_eV": [7.071, 7.065, 7.043]}}, "run_times": ["HSE06 relaxation and search for lower states of the perfect supercell, in the DFT code (144 atoms): 24 s on one H200.", "HSE06 relaxation and search for lower states, in the DFT code, 3 runs (144 atoms): 26 to 32 s each on one H100.", "HSE06 relaxations and searches for lower states under strain of the perfect supercell, in the DFT code (144 atoms): 37 s on one H100.", "HSE06 relaxations and searches for lower states under strain of the perfect supercell, in the DFT code, 3 runs (144 atoms): 38 to 68 s each on one H200.", "HSE06 relaxations and searches for lower states under strain, in the DFT code, 3 runs (144 atoms): 161 to 257 s each on one H100.", "DD-r²SCAN relaxation and search for lower states of the perfect supercell, in the DFT code (144 atoms): 47 s on one H200.", "DD-r²SCAN relaxation and search for lower states, in the DFT code, 3 runs (144 atoms): 47 to 57 s each on one H100.", "r²SCAN relaxation and search for lower states of the perfect supercell, in the DFT code (144 atoms): 97 s on 8 vCPUs (AMD EPYC).", "r²SCAN relaxation and search for lower states, in the DFT code, 3 runs (144 atoms): 217 to 360 s each on 8 vCPUs (AMD EPYC 9755)."]}